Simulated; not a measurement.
{"material": "P-3m1 Co₂AlSi₂(11-20) on I4/mcm RbN₃(001)", "family": "metals on semiconductors and insulators", "design": {"substrate": "RbN3", "film": "Co2AlSi2", "fit": 1}, "method": "One abrupt interface between two stoichiometric slabs in vacuum, at 0 K, with the film strained to the substrate. Indices are on the axes of each space group's standard setting. Each crystal was relaxed beforehand in r²SCAN+rVV10 in VASP. The learned potential PET-MAD ranked its faces and endings, and with D3 chose the arrangement, and but for magnetic metals and some other magnets set the film's thinning and inner displacements and each slab's far face, which DFT holds as they are. r²SCAN+rVV10 in our DFT code (PAW, 480 eV, dipole correction) relaxed up to 6 Å on each side of the interface, and the same atoms of each slab alone, for up to three pairs of endings. The values are those of the pair with the highest work of separation less the cost of its two cuts, which is the potential's less what the bare slabs gain in DFT. Band edges are those of the unstrained bulk crystals in HSE06, plus any spin–orbit shift from r²SCAN in VASP, lined up by the atoms' potentials in each slab's middle, and followed to the interface along any field there.", "check_against_measurements": {"summary": "The barriers were compared with published measurements on 249 pairs, whatever face was measured and with a pair's two barriers related by its measured gap, and were 0.45 eV off for electrons and 0.53 for holes (root mean square), with the largest misses on wide gaps. Their differences between two substrates under one metal beat predicting none, though for electrons only narrowly without the gaps of over 5 eV, but those between two metals on one substrate didn't: they were 0.44 eV off against 0.38, though 70% of those measured at 0.2 eV or more had the right sign. The works were compared with those of 62 pairs, mostly from liquid drops on ceramics or glass and then raised by 28% (the median by which the solid metals' calculated surface energies exceed their liquids' measured surface tensions), and were 0.76 J/m² too high on average, most of all on nitrides, SiC and diamond, and their differences were worse than predicting none (1.04 against 0.54 J/m²). The dipole is unchecked. Where two metals' barriers were calculated to differ by 0.65 eV or more, the measured difference was typically a third of that, so a ranking of metals is the calculation's, and may not hold in real contacts. The 25 electron barriers that were calculated at 0.6 eV or less, with 1.5 eV or more for holes, were 0.5 eV too low on average. About a fifth of the library was added after this comparison: most of its magnets, ordered alloys and semimetals, every crystal of over 24 atoms, and those with Pr, Nd or a noble gas. Eleven electron barriers with those metals, seven of them Cr's, were then 0.77 eV off, or 0.43 without Cr on BN, which was 2.2 eV too low. Three more were stopped unfinished.", "properties": {"electron barrier": {"bar": "missed, with an error in a change of substrate of 0.63 eV, against a bar of 0.40 and 1.31 for predicting no change", "least_change_taken_as_resolved": "0.65 eV"}, "hole barrier": {"bar": "missed, with an error in a change of substrate of 0.80 eV, against a bar of 0.40 and 1.71 for predicting no change", "least_change_taken_as_resolved": "0.8 eV"}}, "failed": {"a barrier's change between two metals on one substrate": "an error of 0.44 eV, against a bar of 0.40 and 0.38 for predicting no change", "work of separation": "an error in a change of 1.04 J/m², against a bar of 0.45 and 0.54 for predicting no change"}}, "known_limit": "Against measurements of liquid metals on crystals with a gap, this method's works of separation did worse than predicting no change. They are those of ideal, clean faces, and can be many times the measured ones, above all on diamond, SiC and nitrides.", "warnings": ["Nothing tests how far the two crystals would react in time, or whether this interface could be grown. Other faces, endings or oxygen contents can give very different values."], "caution": "Some of these results are doubtful; see the notes after them.", "substrate": {"formula": "RbN3", "space_group": "I4/mcm", "lattice_lengths_A": [6.255, 6.255, 7.357], "face": "(001)", "cells_in_the_ending": 1, "outer_planes_before_relaxing": "N₃, Rb₂ at 1.8 Å (the cut goes through a plane of N₆, and leaves it partly filled, with N₃)", "on_the_relaxed_bare_face": "each element's outermost atom lies at a depth of 0.0 Å for N and 1.5 Å for Rb", "hse06_gap_eV": 5.56, "r2scan_rvv10_gap_without_spin_orbit_coupling_eV": 4.67, "spin_orbit_coupling_included": true, "bare_ionisation_energy_eV": 6.99, "bare_electron_affinity_eV": 1.43}, "film": {"formula": "Co2AlSi2", "space_group": "P-3m1", "lattice_lengths_A": [3.884, 3.884, 4.58], "face": "(11-20)", "cells_in_the_ending": 1, "outer_planes_before_relaxing": "Co₂AlSi₂, Co₂AlSi₂ at 1.9 Å", "on_the_relaxed_bare_face": "each element's outermost atom lies at a depth of 0.0 Å for Al, 0.2 Å for Si and 0.2 Å for Co", "note": "The lattice lengths are the unstrained crystal's, and the bare levels the strained film's.", "bare_work_function_eV": 5.02}, "fit": "4 cells of Co₂AlSi₂(11-20) on 3 of RbN₃(001), with [0001] along [1-10], in 117.4 Å² and 240 atoms; the film is strained by −1.4% and −3.4% in the plane and +1.6% along its normal", "values": {"electron_barrier_eV": 2.9, "hole_barrier_eV": 2.66, "work_of_separation_J_per_m2": 0.95, "shortest_distance_across_A": 1.71, "interface_dipole_eV": 0.69}, "standard_errors": {}, "definitions": {"electron_barrier_eV": "The substrate's conduction edge less the Fermi level.", "hole_barrier_eV": "The Fermi level less the substrate's valence edge.", "work_of_separation_J_per_m2": "The energy to part the interface into two relaxed slabs, with the film still strained.", "shortest_distance_across_A": "The shortest distance between an atom of the substrate and one of the film.", "interface_dipole_eV": "How far joining raises the film's levels against the substrate's, from where a common vacuum level puts them."}, "search": ["the learned potential PET-MAD, with D3's dispersion, relaxed 30 placings of 2 pairs of endings, and has a work of separation of 1.01 J/m² for this one", "RbN₃ ends, before relaxing and in one cell of its face, in N₃, Rb₂ at 1.8 Å (the cut goes through a plane of N₆, and leaves it partly filled, with N₃)", "Co₂AlSi₂ ends, before relaxing and in one cell of its face, in Co₂AlSi₂, Co₂AlSi₂ at 1.9 Å"], "other_endings": ["in the same DFT with RbN₃ ending in Rb, N₆ at 1.8 Å (the cut goes through a plane of Rb₂, and leaves it partly filled, with Rb), which ranks 0.76 J/m² behind: electron barrier 5.10 eV, hole barrier 0.46 eV, dipole +2.02 eV and work of separation 0.21 J/m², with a bare ionisation energy of 3.46 eV for RbN₃ and Si–Rb nearest across (its joined cell's furthest atom, of Rb, moved 0.30 Å)"], "bonding": "shortest distance across 1.71 Å (Co–N, the film's atom first); contacts within 1.17 times their covalent radii and 0.7 Å of both atoms' shortest: Co–N 4.3 per nm² at 1.71–1.94 Å, Si–N 2.6 per nm² at 1.75–1.86 Å, Al–N 3.4 per nm² at 1.91–1.98 Å, Co–Rb 0.9 per nm² at 3.68 Å, Si–Rb 0.9 per nm² at 3.77 Å", "structure": {"cell_A": [[6.255, 6.255, 0.0], [-12.51, 6.255, 0.0], [0.0, 0.0, 43.2]], "symbols": "N N N Rb Rb N N N N N N Rb Rb N N N N N N Rb Rb N N N N N N Rb Rb N N N N N N Rb Rb N N N N N N Rb Rb N N N N N N Rb Rb N N N N N N Rb Rb N N N N N N Rb Rb N N N N N N Rb Rb N N N N N N Rb Rb N N N N N N Rb Rb N N N N N N Rb Rb N N N N N N Rb Rb N N N N N N Rb Rb N N N Co Co Al Si Si Co Co Al Si Si Co Co Al Si Si Co Co Al Si Si Co Co Al Si Si Co Co Al Si Si Co Co Al Si Si Co Co Al Si Si Co Co Al Si Si Co Co Al Si Si Co Co Al Si Si Co Co Al Si Si Co Co Al Si Si Co Co Al Si Si Co Co Al Si Si Co Co Al Si Si Co Co Al Si Si Co Co Al Si Si Co Co Al Si Si Co Co Al Si Si Co Co Al Si Si Co Co Al Si Si Co Co Al Si Si Co Co Al Si Si", "substrate_atoms": 120, "positions_from_the_learned_potential_A": [[-3.11, 6.25, 6.62], [-3.95, 7.08, 6.62], [-8.53, 5.42, 6.63], [-6.25, 6.25, 8.16], [-3.12, 9.38, 8.15], [-6.25, 9.38, 10.06], [-3.13, 6.25, 9.99], [-7.08, 3.96, 10.06], [-5.42, 8.55, 10.05], [-10.21, 5.42, 9.99], [-2.3, 7.08, 9.99], [-3.13, 9.38, 11.91], [-6.26, 6.26, 11.91], [-3.13, 6.26, 13.75], [-6.26, 9.38, 13.75], [-3.96, 7.09, 13.75], [-8.55, 5.42, 13.75], [-0.84, 8.55, 13.75], [-5.42, 10.22, 13.75], [-6.26, 6.26, 15.59], [-3.13, 9.38, 15.59], [-6.26, 9.38, 17.43], [-3.13, 6.26, 17.43], [-7.09, 3.96, 17.43], [-5.42, 8.55, 17.43], [-10.22, 5.42, 17.43], [-2.29, 7.09, 17.43], [-3.15, 9.41, 19.28], [-6.28, 6.28, 19.27], [-3.12, 6.27, 20.98], [-6.26, 9.39, 21.37], [-3.95, 7.1, 21.01], [-8.61, 5.4, 21.17], [-0.84, 8.55, 21.18], [-5.43, 10.21, 21.39], [-6.43, 6.15, 23.01], [-3.03, 9.22, 23.11], [-3.56, 5.68, 23.66], [-10.15, 5.54, 25.16], [-1.58, 7.42, 25.38], [-9.37, 6.25, 6.62], [-10.2, 7.08, 6.62], [3.98, 5.42, 6.63], [-12.5, 6.25, 8.16], [-9.38, 9.38, 8.15], [0.01, 3.13, 10.06], [-9.38, 6.25, 9.99], [-7.08, 10.21, 10.06], [0.84, 2.29, 10.05], [2.3, 5.42, 9.99], [-8.55, 7.08, 9.99], [3.13, 3.13, 11.91], [0.0, 0.0, 11.91], [-9.38, 6.26, 13.75], [0.0, 3.13, 13.75], [-10.22, 7.09, 13.75], [3.96, 5.42, 13.75], [-7.09, 8.55, 13.75], [0.84, 3.96, 13.75], [0.0, 0.0, 15.59], [3.13, 3.13, 15.59], [0.0, 3.13, 17.43], [-9.38, 6.26, 17.43], [-7.09, 10.22, 17.43], [0.84, 2.29, 17.43], [2.29, 5.42, 17.43], [-8.55, 7.09, 17.43], [-9.38, 9.38, 19.34], [-6.23, 12.48, 19.33], [-9.41, 6.25, 21.27], [0.06, 3.13, 21.25], [-10.21, 7.11, 21.36], [3.99, 5.42, 21.36], [-7.1, 8.56, 21.34], [0.86, 3.99, 21.36], [0.03, 0.06, 23.19], [3.12, 3.21, 23.21], [-9.02, 5.98, 24.72], [2.48, 6.12, 25.2], [-8.59, 7.13, 25.18], [3.14, 6.25, 6.62], [2.31, 7.08, 6.62], [-2.28, 5.42, 6.63], [0.01, 6.25, 8.16], [-3.12, 3.13, 8.15], [-6.25, 3.13, 10.06], [3.13, 6.25, 9.99], [-0.83, 3.96, 10.06], [0.84, 8.55, 10.05], [-3.96, 5.42, 9.99], [3.96, 7.08, 9.99], [-3.13, 3.13, 11.91], [0.0, 6.26, 11.91], [3.13, 6.26, 13.75], [0.0, 9.38, 13.75], [2.29, 7.09, 13.75], [-2.29, 5.42, 13.75], [-0.84, 2.29, 13.75], [-5.42, 3.96, 13.75], [0.0, 6.26, 15.59], [-3.13, 3.13, 15.59], [0.0, 9.38, 17.43], [3.13, 6.26, 17.43], [-0.84, 3.96, 17.43], [0.84, 8.55, 17.43], [-3.96, 5.42, 17.43], [3.96, 7.09, 17.43], [-3.12, 3.13, 19.18], [0.01, 6.25, 19.25], [3.14, 6.22, 21.21], [-0.01, 9.39, 21.13], [2.29, 7.01, 21.05], [-2.29, 5.44, 20.99], [-0.74, 2.28, 21.14], [-5.44, 3.97, 21.1], [-0.05, 6.38, 23.04], [-3.09, 3.02, 22.69], [2.9, 7.28, 24.72], [-3.53, 5.22, 24.69], [-2.23, 1.48, 25.16], [-2.59, 10.28, 36.37], [-3.51, 3.07, 36.37], [-4.61, 5.12, 36.58], [-7.31, 5.59, 36.38], [1.21, 7.76, 36.38], [-0.22, 7.97, 34.42], [-5.88, 5.38, 34.42], [-2.27, 2.77, 34.43], [-4.91, 3.24, 34.5], [-7.45, 3.85, 34.51], [-2.55, 10.31, 32.47], [-3.54, 3.04, 32.47], [-4.61, 5.11, 32.48], [-7.25, 5.57, 32.5], [1.15, 7.78, 32.5], [-0.2, 7.95, 30.49], [-5.88, 5.38, 30.51], [-2.29, 2.73, 30.51], [-4.91, 3.24, 30.5], [-7.45, 3.87, 30.5], [-2.58, 10.3, 28.51], [-3.51, 3.08, 28.47], [-4.58, 5.14, 28.55], [-7.25, 5.6, 28.53], [1.16, 7.78, 28.51], [-0.27, 7.97, 26.58], [-5.86, 5.46, 26.68], [-7.03, 7.45, 26.34], [-5.02, 3.26, 26.7], [-7.41, 3.92, 26.67], [2.1, 5.59, 36.37], [-5.07, 10.89, 36.37], [0.08, 0.43, 36.58], [3.64, 7.16, 36.38], [-6.61, 9.33, 36.38], [-8.04, 9.54, 34.42], [-1.19, 0.69, 34.42], [-3.83, 10.58, 34.43], [-6.47, 11.06, 34.5], [3.5, 5.42, 34.51], [2.14, 5.61, 32.47], [-5.11, 10.86, 32.47], [0.08, 0.42, 32.48], [3.69, 7.13, 32.5], [-6.67, 9.35, 32.5], [-8.02, 9.52, 30.54], [-1.2, 0.7, 30.51], [-3.82, 10.61, 30.52], [-6.47, 11.04, 30.51], [3.5, 5.44, 30.52], [2.12, 5.63, 28.53], [-5.09, 10.85, 28.54], [0.08, 0.42, 28.57], [3.69, 7.15, 28.48], [-6.67, 9.34, 28.55], [-8.08, 9.59, 26.76], [-1.18, 0.73, 26.57], [-2.13, 2.93, 26.41], [-6.57, 11.1, 26.69], [3.51, 5.41, 26.57], [-5.72, 7.15, 36.37], [-0.38, 6.2, 36.37], [-1.48, 8.25, 36.58], [-4.18, 8.72, 36.38], [-1.92, 4.63, 36.38], [-3.35, 4.85, 34.42], [-2.76, 8.5, 34.42], [0.86, 5.89, 34.43], [-1.78, 6.37, 34.5], [-4.32, 6.98, 34.51], [-5.68, 7.18, 32.47], [-0.42, 6.17, 32.47], [-1.49, 8.24, 32.48], [-4.13, 8.7, 32.5], [-1.98, 4.66, 32.5], [-3.33, 4.82, 30.5], [-2.76, 8.52, 30.51], [0.86, 5.9, 30.5], [-1.79, 6.37, 30.53], [-4.33, 7.0, 30.53], [-5.68, 7.21, 28.59], [-0.43, 6.16, 28.48], [-1.48, 8.24, 28.56], [-4.13, 8.73, 28.61], [-1.92, 4.6, 28.66], [-3.43, 4.8, 26.35], [-2.66, 8.5, 26.54], [-3.96, 10.36, 26.42], [-1.85, 6.26, 26.66], [-4.38, 7.11, 26.69], [-1.03, 2.46, 36.37], [-8.2, 7.76, 36.37], [3.21, 3.55, 36.58], [0.51, 4.03, 36.38], [-9.74, 6.2, 36.38], [-11.16, 6.41, 34.42], [1.94, 3.81, 34.42], [-6.96, 7.46, 34.43], [-9.6, 7.93, 34.5], [0.37, 2.29, 34.51], [-0.99, 2.49, 32.47], [-8.23, 7.74, 32.47], [3.2, 3.55, 32.48], [0.57, 4.0, 32.5], [-9.8, 6.22, 32.5], [-11.15, 6.4, 30.51], [1.92, 3.84, 30.53], [-6.97, 7.45, 30.52], [-9.6, 7.91, 30.51], [0.37, 2.31, 30.51], [-1.0, 2.49, 28.53], [-8.22, 7.72, 28.53], [3.21, 3.55, 28.65], [0.58, 4.0, 28.52], [-9.79, 6.2, 28.49], [-11.17, 6.33, 26.57], [1.99, 3.73, 26.75], [0.98, 5.95, 26.43], [-9.58, 7.89, 26.56], [0.48, 2.21, 26.65]], "relaxed_positions_A": [[-3.11, 6.25, 6.62], [-3.95, 7.08, 6.62], [-8.53, 5.42, 6.63], [-6.25, 6.25, 8.16], [-3.12, 9.38, 8.15], [-6.25, 9.38, 10.06], [-3.13, 6.25, 9.99], [-7.08, 3.96, 10.06], [-5.42, 8.55, 10.05], [-10.21, 5.42, 9.99], [-2.3, 7.08, 9.99], [-3.13, 9.38, 11.91], [-6.26, 6.26, 11.91], [-3.13, 6.26, 13.75], [-6.26, 9.38, 13.75], [-3.96, 7.09, 13.75], [-8.55, 5.42, 13.75], [-0.84, 8.55, 13.75], [-5.42, 10.22, 13.75], [-6.26, 6.26, 15.59], [-3.13, 9.38, 15.59], [-6.26, 9.38, 17.43], [-3.13, 6.26, 17.43], [-7.09, 3.96, 17.43], [-5.42, 8.55, 17.43], [-10.22, 5.42, 17.43], [-2.29, 7.09, 17.43], [-3.14, 9.41, 19.3], [-6.29, 6.28, 19.29], [-3.12, 6.27, 20.9], [-6.25, 9.38, 21.32], [-3.95, 7.09, 20.92], [-8.61, 5.4, 21.13], [-0.84, 8.53, 21.14], [-5.42, 10.2, 21.34], [-6.45, 6.13, 23.06], [-3.03, 9.18, 23.13], [-3.51, 5.79, 23.58], [-10.15, 5.53, 25.12], [-1.55, 7.35, 25.35], [-9.37, 6.25, 6.62], [-10.2, 7.08, 6.62], [3.98, 5.42, 6.63], [-12.5, 6.25, 8.16], [-9.38, 9.38, 8.15], [0.01, 3.13, 10.06], [-9.38, 6.25, 9.99], [-7.08, 10.21, 10.06], [0.84, 2.29, 10.05], [2.3, 5.42, 9.99], [-8.55, 7.08, 9.99], [3.13, 3.13, 11.91], [0.0, 0.0, 11.91], [-9.38, 6.26, 13.75], [0.0, 3.13, 13.75], [-10.22, 7.09, 13.75], [3.96, 5.42, 13.75], [-7.09, 8.55, 13.75], [0.84, 3.96, 13.75], [0.0, 0.0, 15.59], [3.13, 3.13, 15.59], [0.0, 3.13, 17.43], [-9.38, 6.26, 17.43], [-7.09, 10.22, 17.43], [0.84, 2.29, 17.43], [2.29, 5.42, 17.43], [-8.55, 7.09, 17.43], [-9.37, 9.37, 19.38], [-6.23, 12.47, 19.35], [-9.41, 6.26, 21.24], [0.06, 3.13, 21.19], [-10.21, 7.12, 21.34], [4.0, 5.42, 21.3], [-7.1, 8.55, 21.3], [0.87, 3.98, 21.3], [0.03, 0.06, 23.2], [3.14, 3.24, 23.27], [-9.03, 5.98, 24.67], [2.52, 6.1, 25.16], [-8.63, 7.17, 25.14], [3.14, 6.25, 6.62], [2.31, 7.08, 6.62], [-2.28, 5.42, 6.63], [0.01, 6.25, 8.16], [-3.12, 3.13, 8.15], [-6.25, 3.13, 10.06], [3.13, 6.25, 9.99], [-0.83, 3.96, 10.06], [0.84, 8.55, 10.05], [-3.96, 5.42, 9.99], [3.96, 7.08, 9.99], [-3.13, 3.13, 11.91], [0.0, 6.26, 11.91], [3.13, 6.26, 13.75], [0.0, 9.38, 13.75], [2.29, 7.09, 13.75], [-2.29, 5.42, 13.75], [-0.84, 2.29, 13.75], [-5.42, 3.96, 13.75], [0.0, 6.26, 15.59], [-3.13, 3.13, 15.59], [0.0, 9.38, 17.43], [3.13, 6.26, 17.43], [-0.84, 3.96, 17.43], [0.84, 8.55, 17.43], [-3.96, 5.42, 17.43], [3.96, 7.09, 17.43], [-3.12, 3.12, 19.2], [0.01, 6.24, 19.26], [3.15, 6.22, 21.16], [-0.02, 9.37, 21.1], [2.3, 7.02, 21.01], [-2.28, 5.44, 20.91], [-0.75, 2.28, 21.08], [-5.45, 3.96, 21.07], [-0.04, 6.34, 23.05], [-3.1, 3.03, 22.71], [2.93, 7.26, 24.65], [-3.5, 5.28, 24.6], [-2.21, 1.48, 25.09], [-2.59, 10.29, 36.34], [-3.51, 3.08, 36.35], [-4.61, 5.13, 36.55], [-7.31, 5.6, 36.35], [1.21, 7.77, 36.35], [-0.22, 7.98, 34.4], [-5.88, 5.38, 34.4], [-2.27, 2.77, 34.4], [-4.91, 3.25, 34.48], [-7.45, 3.86, 34.48], [-2.56, 10.31, 32.45], [-3.54, 3.05, 32.45], [-4.61, 5.12, 32.45], [-7.25, 5.58, 32.47], [1.15, 7.79, 32.48], [-0.21, 7.95, 30.45], [-5.88, 5.4, 30.47], [-2.29, 2.74, 30.48], [-4.92, 3.24, 30.48], [-7.44, 3.88, 30.48], [-2.6, 10.3, 28.46], [-3.49, 3.1, 28.41], [-4.56, 5.16, 28.5], [-7.28, 5.59, 28.52], [1.18, 7.79, 28.51], [-0.26, 7.99, 26.49], [-5.88, 5.44, 26.63], [-7.06, 7.43, 26.34], [-5.01, 3.27, 26.71], [-7.44, 3.94, 26.66], [2.1, 5.6, 36.34], [-5.07, 10.9, 36.35], [0.08, 0.43, 36.55], [3.64, 7.16, 36.35], [-6.61, 9.33, 36.35], [-8.04, 9.54, 34.4], [-1.19, 0.69, 34.4], [-3.83, 10.59, 34.4], [-6.48, 11.07, 34.48], [3.5, 5.42, 34.48], [2.14, 5.62, 32.45], [-5.11, 10.87, 32.45], [0.08, 0.43, 32.45], [3.69, 7.14, 32.47], [-6.67, 9.35, 32.48], [-8.03, 9.51, 30.51], [-1.2, 0.71, 30.47], [-3.82, 10.61, 30.48], [-6.48, 11.05, 30.49], [3.5, 5.45, 30.5], [2.13, 5.65, 28.48], [-5.1, 10.86, 28.49], [0.08, 0.42, 28.53], [3.69, 7.16, 28.48], [-6.68, 9.34, 28.54], [-8.1, 9.58, 26.71], [-1.14, 0.74, 26.48], [-2.15, 2.92, 26.37], [-6.56, 11.06, 26.64], [3.54, 5.43, 26.56], [-5.72, 7.16, 36.34], [-0.38, 6.21, 36.35], [-1.48, 8.25, 36.55], [-4.18, 8.73, 36.35], [-1.92, 4.64, 36.35], [-3.35, 4.85, 34.4], [-2.76, 8.51, 34.4], [0.86, 5.9, 34.4], [-1.78, 6.38, 34.48], [-4.32, 6.99, 34.48], [-5.68, 7.19, 32.45], [-0.42, 6.18, 32.45], [-1.49, 8.25, 32.45], [-4.13, 8.7, 32.47], [-1.98, 4.66, 32.48], [-3.33, 4.83, 30.47], [-2.75, 8.53, 30.48], [0.85, 5.91, 30.46], [-1.8, 6.39, 30.53], [-4.32, 7.01, 30.51], [-5.7, 7.21, 28.52], [-0.42, 6.16, 28.38], [-1.47, 8.26, 28.51], [-4.15, 8.71, 28.59], [-1.89, 4.6, 28.67], [-3.46, 4.8, 26.25], [-2.66, 8.48, 26.47], [-3.97, 10.37, 26.4], [-1.87, 6.23, 26.65], [-4.38, 7.11, 26.64], [-1.03, 2.47, 36.34], [-8.2, 7.77, 36.35], [3.21, 3.56, 36.55], [0.51, 4.04, 36.35], [-9.74, 6.21, 36.35], [-11.17, 6.42, 34.4], [1.93, 3.82, 34.4], [-6.96, 7.46, 34.4], [-9.6, 7.94, 34.48], [0.37, 2.3, 34.48], [-0.99, 2.49, 32.45], [-8.24, 7.74, 32.45], [3.2, 3.56, 32.45], [0.57, 4.01, 32.47], [-9.8, 6.23, 32.48], [-11.16, 6.4, 30.47], [1.92, 3.86, 30.5], [-6.97, 7.45, 30.49], [-9.61, 7.91, 30.5], [0.38, 2.31, 30.49], [-1.0, 2.5, 28.49], [-8.23, 7.72, 28.49], [3.2, 3.56, 28.62], [0.6, 4.0, 28.51], [-9.79, 6.2, 28.5], [-11.21, 6.33, 26.49], [2.01, 3.74, 26.68], [1.01, 5.96, 26.38], [-9.62, 7.89, 26.55], [0.47, 2.26, 26.6]], "largest_force_eV_per_A": 0.065}, "notes_on_the_results": {"warnings": ["RbN₃'s bare levels, and so the dipole, are those of its partly filled plane, and may be far from a real surface's. So may the line-up, where the crystals hardly bond.", "The joined cell has rearranged, moving an atom of N in RbN₃ by 1.3 Å, and another search could end elsewhere.", "The crystals have begun to react or mix, and the values include that. These atoms have lost at least half of their shortest bonds to their own crystal, and are bonded to the other: 1 N of RbN₃ (from N to Si)."]}, "run_times": ["structure search with the learned potential PET-MAD and D3 (240 atoms): 1,061 s on 16 vCPUs (AMD EPYC).", "r²SCAN+rVV10 potentials and edges of a bulk crystal in our DFT code (8 atoms): 7 s on 16 vCPUs (AMD EPYC).", "HSE06 band edges of a bulk crystal in our DFT code (8 atoms): 7 s on 16 vCPUs (AMD EPYC).", "r²SCAN+rVV10 relaxation of a slab in our DFT code, 5 runs (120 to 240 atoms): 81 to 1,156 s each on 16 vCPUs (AMD EPYC, Intel Xeon).", "r²SCAN+rVV10 single point of a slab in our DFT code, 2 runs (240 atoms): 317 to 322 s each on 60 vCPUs (AMD EPYC).", "r²SCAN+rVV10 single point of a slab in our DFT code, 3 runs (120 atoms): 130 to 189 s each on 16 vCPUs (Intel Xeon)."]}